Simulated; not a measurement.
{"formula": "Ti3Fe8Sn", "space_group": "R3m", "property": "orbital make-up of the electronic states", "method": {"name": "r²SCAN, with Löwdin's projections of the states", "program": "our DFT code", "known_error": "In our tests on 61 crystals, our DFT code and VASP agreed within 0.05 eV on a centre and 1 point on a share nine times in ten, but another choice of orbitals often changes a share by 10 to 60% of itself, and typically moves a centre by 0.1 eV, or by 0.3 for an early metal's d and 0.7 for a metal's p."}, "notes": ["Our DFT code projects the states on free atoms' orbitals, made orthogonal by Löwdin's method, and our own script averages over energy, so counts and shares are approximate.", "A shell's centre is the mean energy of the middle 80% of its filled states, over all its element's atoms, and its marks are the means around their 10% and 90% points. Its count includes its share of the bonds, so a formally empty shell has one too.", "Energies are from the Fermi level, and states are counted down to −12 eV, or −17 for Ti 3d, Sn 5s and Sn 5p. A shell may have gaps between its marks, so its centre is a mean and needn't be a level. Weight in a distant band can pull a mark far out, and the centre too.", "Densities of states are of both spins, and are converged to about 5%, except beside narrow peaks and in dips. Those at the Fermi level are averaged over about 0.1 eV, so beside a steep edge they take in its tail.", "The rest of the states lies in shells that aren't named, such as most elements' outer s, or in no orbital, as between the atoms. Most metals' empty p shells aren't projected on, so their neighbours' counts and shares take in part of that weight.", "These states are calculated without spin–orbit coupling, which would split Sn 5p.", "The remaining notes are on the crystal's structure and ground state.", "r²SCAN can give a metal moments that are too large, or that the real one lacks, and can choose the wrong order."], "structure": {"cell": {"a": 4.864, "c": 23.9}, "sites": [["Ti", "3a", 0, 0, 0], ["Ti", "3a", 0, 0, 0.1252], ["Ti", "3a", 0, 0, 0.5], ["Fe", "3a", 0, 0, 0.3123], ["Fe", "3a", 0, 0, 0.8118], ["Fe", "9b", 0.1661, 0.8339, 0.3967], ["Fe", "9b", 0.1676, 0.8324, 0.8939], ["Sn", "3a", 0, 0, 0.6251]], "relaxed_in": "r²SCAN", "starting_structure": "a guess, made by putting other elements into another crystal's structure, and relaxing or resizing it with learned potentials"}, "values": {"filled_shells": {"Ti 3d": {"electrons_per_atom": 2.9, "centre_eV": -1.95, "lower_mark_eV": -4.1, "upper_mark_eV": -0.6}, "Fe 3d": {"electrons_per_atom": 6.8, "centre_eV": -2.59, "lower_mark_eV": -4.4, "upper_mark_eV": -0.9}, "Sn 5s": {"electrons_per_atom": 1.4, "centre_eV": -8.55, "lower_mark_eV": -9.9, "upper_mark_eV": -3.4}, "Sn 5p": {"electrons_per_atom": 3.3, "centre_eV": -3.98, "lower_mark_eV": -6.3, "upper_mark_eV": -0.9}}, "states_at_the_fermi_level_per_eV_per_atom": 0.54, "mean_states_per_eV_per_atom_in_ranges_from_the_fermi_level": {"−1.5 to 0 eV": 1.08, "−0.3 to 0 eV": 0.46, "0 to 0.3 eV": 0.53, "0 to 1.5 eV": 0.87}, "shares_at_the_fermi_level_percent": {"Fe 3d": 53, "Ti 3d": 25, "Sn 5p": 6, "the rest": 16}, "states_at_the_fermi_level_per_eV_per_atom_of_its_element": {"Ti 3d": 0.54, "Fe 3d": 0.43, "Sn 5s": 0.027, "Sn 5p": 0.36}}, "ground_state": {"method": "r²SCAN", "program": "our DFT code", "energy_above_hull_meV_per_atom": 0, "magnetic_order": "ferrimagnetic"}, "notes_on_the_results": {"notes": ["Within 1.5 eV of the Fermi level the density of states, per eV and atom and averaged over about 0.1 eV, is highest (1.98) at −1.45 eV. Within 1.5 eV of the Fermi level it is lowest (0.41) at −0.15 eV."]}, "run_times": {"this_property": ["Our DFT code, r²SCAN single point with density of states (12 atoms, 9×9×9 k-mesh, 16×16×16 k-mesh for the density of states, spin-polarised): 3.7 min on 16 vCPUs (AMD EPYC)."]}}